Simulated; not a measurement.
{"series": "Single impacts of Ar on α-quartz SiO₂(0001) with 9.7 geminal silanols per nm², after 6.3 exchanges per nm² of OH for Cl, along the normal, aimed at point 1 of an evenly scattered sequence", "what_changes": "the impact's energy", "about": "These values are gathered from the members' own records, and the series may have further members that aren't given here. A pair of members is compared in the methods that have both. The methods disagree on it if two put it in opposite orders, each by more than any stated margin, and it's otherwise too close to tell if one is within that margin. Signs are counted likewise. A percentage is null where the mean size is within the margin. Agreement between methods doesn't show that they're right.", "quantities": [{"quantity": "the share of its energy that the projectile takes away, in %", "methods_and_checks": ["Each value is from one trajectory of a neutral atom into a slab at rest, by Born–Oppenheimer dynamics in VASP in the functional that is named. It hasn't been checked against measurements. The periodic cells are small, which can change what leaves and the damage. Such cells were tested against much larger ones with Ar, on a learned potential. Where either cell lost an atom off its top, both lost as many in about 70%. The counts of broken bonds differed by 28% of their mean. Bonds are judged by distance."], "members": [{"member": "25 eV", "note": "In r²SCAN: The Ar is reflected, and keeps 1.70 eV (6.8% of its energy). Nothing else leaves within 593 fs. No bond is left broken or new. Its own record lists a doubt.", "r²SCAN": 6.8}, {"member": "50 eV", "note": "In r²SCAN: The Ar is still trapped at the end, and once relaxed lies 5.5 Å beneath the host's top, 2.45 Å from the nearest O. Nothing leaves within 447 fs. Once relaxed, the slab's remaining atoms are within 0.8 Å of their places, and no bond between them is broken or new. Its own record lists a doubt.", "r²SCAN": 0.0}]}, {"quantity": "the projectile's greatest depth beneath the host's highest atom, in Å", "methods_and_checks": ["Each value is from one trajectory of a neutral atom into a slab at rest, by Born–Oppenheimer dynamics in VASP in the functional that is named. It hasn't been checked against measurements."], "members": [{"member": "25 eV", "note": "Its own record lists a doubt.", "r²SCAN": 2.46}, {"member": "50 eV", "note": "Its own record lists a doubt.", "r²SCAN": 6.29}]}, {"quantity": "the greatest kinetic energy of any of the slab's atoms, in eV", "methods_and_checks": ["Each value is from one trajectory of a neutral atom into a slab at rest, by Born–Oppenheimer dynamics in VASP in the functional that is named. It hasn't been checked against measurements."], "members": [{"member": "25 eV", "note": "Its own record lists a doubt.", "r²SCAN": 6.29}, {"member": "50 eV", "note": "Its own record lists a doubt.", "r²SCAN": 10.15}]}, {"quantity": "the potential energy at the step with the greatest force on the projectile, in eV", "methods_and_checks": ["Single points in VASP on structures from one r²SCAN trajectory for each member, counted from the slab at rest and the projectile far away. All the methods share those structures, and what an impact leaves is partly chance, so their agreement doesn't make a jump between members a trend. No such energy has been checked against a measurement."], "members": [{"member": "25 eV", "note": "Its own record lists a doubt.", "r²SCAN": 10.15, "r²SCAN+rVV10": 9.91, "PBEsol": 9.53, "RPBE": 11.19}, {"member": "50 eV", "note": "Its own record lists a doubt.", "r²SCAN": 12.52, "r²SCAN+rVV10": 12.28, "PBEsol": 11.88, "RPBE": 13.71}], "agreement": {"margin": 0.2, "all methods": {"on_each_member's_sign": {"agree": 2, "disagree": 0}, "on_each_pair's_order": {"agree": 1, "disagree": 0}}, "r²SCAN+rVV10 against r²SCAN": {"on_each_member's_sign": {"agree": 2, "disagree": 0}, "on_each_pair's_order": {"agree": 1, "disagree": 0}, "mean_difference": -0.24, "mean_absolute_difference_as_percent_of_the_mean_size": 2.1, "mean_absolute_difference_in_changes_between_members_as_percent_of_their_mean_size": 0.0}, "PBEsol against r²SCAN": {"on_each_member's_sign": {"agree": 2, "disagree": 0}, "on_each_pair's_order": {"agree": 1, "disagree": 0}, "mean_difference": -0.63, "mean_absolute_difference_as_percent_of_the_mean_size": 5.6, "mean_absolute_difference_in_changes_between_members_as_percent_of_their_mean_size": 0.8}, "RPBE against r²SCAN": {"on_each_member's_sign": {"agree": 2, "disagree": 0}, "on_each_pair's_order": {"agree": 1, "disagree": 0}, "mean_difference": 1.12, "mean_absolute_difference_as_percent_of_the_mean_size": 9.8, "mean_absolute_difference_in_changes_between_members_as_percent_of_their_mean_size": 6.3}}}]}